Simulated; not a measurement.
{"formula": "Na(NH3)2NH2", "space_group": "C222_1", "property": "band gap", "method": {"name": "HSE06, without phonons or spin–orbit coupling, but for the values that name the coupling", "program": "dft", "known_error": "In our tests on crystals other than halides to which it gave 4 to 6 eV, HSE06 missed 14 measured band gaps by 0.4 eV on average, nearly always too narrow, and 28 edges of absorption by as much, either way."}, "notes": ["HSE06's band edges were sought on its k-mesh, at points where the ground state's bands lie at or near their edges, and where its own levels pointed to a narrower gap. So a place that symmetry doesn't fix is usually taken from those bands, and is only rough.", "Coordinates of k are in the reciprocal axes of the conventional cell."], "structure": {"cell": {"a": 6.42, "b": 10.001, "c": 5.831}, "sites": [["Na", "4b", 0, 0.0694, 0.25], ["N", "4a", 0.718, 0, 0], ["N", "8c", 0.2276, 0.1716, 0.9559], ["H", "8c", 0.1229, 0.3506, 0.5012], ["H", "8c", 0.1177, 0.4924, 0.8646], ["H", "8c", 0.2213, 0.1475, 0.7856], ["H", "8c", 0.2176, 0.2741, 0.9652]], "relaxed_in": "r²SCAN+rVV10", "starting_structure": "a guess, made by putting other elements into another crystal's structure, and relaxing or resizing it with learned potentials"}, "values": {"band_gap_eV": 4.05, "gap_type": "indirect", "valence_top_at": "near k = (0.55, 0, 0)", "conduction_bottom_at": "Γ", "least_direct_gap_eV": 4.11, "least_direct_gap_at": "Γ", "band_gap_with_spin_orbit_eV": 4.05}, "ground_state": {"method": "r²SCAN+rVV10", "program": "dft", "energy_above_hull_meV_per_atom": 1, "band_gap_eV": 3.04, "magnetic_order": "none"}, "notes_on_the_results": {"notes": ["Spin–orbit coupling doesn't change the gap in r²SCAN on this structure, and so is taken not to change HSE06's."]}, "run_times": {"this_property": ["HSE06 single point with band energies (24 atoms, 36 k-points, bands at 4 k-points): 8 s on 16 vCPUs (Intel Xeon).", "r²SCAN single point, 2 runs (24 atoms): 6 s (48 k-points) and 15 s (192 k-points) on 4 vCPUs (Intel Xeon).", "r²SCAN single point with band energies (24 atoms, 48 k-points, bands at 59 k-points): 6 s on 16 vCPUs (Intel Xeon).", "r²SCAN single point with band energies (24 atoms, 48 k-points, bands at 12 k-points): 8 s on 4 vCPUs (Intel Xeon).", "r²SCAN+SOC single point with band energies (24 atoms, 48 k-points, with a search for the band edges over many further k-points): 25 s on 16 vCPUs (Intel Xeon).", "Together these used 12 vCPU-minutes.", "Of these, the runs added for a study of the band edges with spin–orbit coupling (methods run: r²SCAN, r²SCAN+SOC) used 10 vCPU-minutes.", "A calculation may also rest on runs that weren't added for it."]}}